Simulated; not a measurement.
{"material": "Pnma Sr₂Ge(001) on I4₁/amd TiO₂(112)", "family": "junctions of semiconductors and insulators", "design": {"substrate": "TiO2 I4_1/amd", "film": "Sr2Ge", "fit": 1}, "method": "One abrupt interface between two stoichiometric slabs in vacuum, at 0 K, with the film strained to the substrate. Indices are on the axes of each space group's standard setting. Each crystal was relaxed beforehand in r²SCAN+rVV10 in VASP. The learned potential PET-MAD ranked its faces and endings, and with D3 chose the arrangement, and but for magnetic metals and some other magnets set the film's thinning and inner displacements and each slab's far face, which DFT holds as they are. r²SCAN+rVV10 in our DFT code (PAW, 480 eV, dipole correction) relaxed up to 6 Å on each side of the interface, and the same atoms of each slab alone, for up to three pairs of endings. The values are those of the pair with the highest work of separation less the cost of its two cuts, which is the potential's less what the bare slabs gain in DFT. Band edges are those of the unstrained bulk crystals in HSE06, plus any spin–orbit shift from r²SCAN in VASP, lined up by the atoms' potentials in each slab's middle, and followed to the interface along any field there.", "check_against_measurements": {"summary": "The valence offsets were compared with published measurements on 103 pairs, whatever face was measured, and the conduction offsets on 40, many of them derived from measured gaps. They were 0.91 and 0.93 eV off (root mean square). Half of the valence offsets were within 0.38 eV, but 19 missed by over 1 eV, and the worst by 3.9 eV. Sorted afterwards, those with a face that is said to be made neutral by a partly filled plane, or with a warning of a field, did no better than predicting no change, and those with a gap of over 6 eV were about 1.2 eV off. The work and the dipole are unchecked. About a fifth of the library was added after this comparison: most of its magnets, ordered alloys and semimetals, every crystal of over 24 atoms, and those with Pr, Nd or a noble gas.", "properties": {"valence offset": {"bar": "missed, with a mean error in a change of 0.92 eV, against a bar of 0.35 and 1.76 for predicting no change", "least_change_taken_as_resolved": "0.95 eV"}, "conduction offset": {"bar": "missed, with a mean error in a change of 0.70 eV, against a bar of 0.35 and 1.42 for predicting no change", "least_change_taken_as_resolved": "0.95 eV"}}}, "known_limit": "Our DFT code often warns that a k-mesh, which is shifted off Γ, lacks the crystal's symmetry. For 107 bulk crystals with that warning, the HSE06 gaps were within 0.1 eV of VASP's. Its effect on the slabs is untested.", "warnings": ["Nothing tests how far the two crystals would react in time, or whether this interface could be grown. Other faces, endings or oxygen contents can give very different values."], "caution": "Some of these results are doubtful; see the notes after them.", "substrate": {"formula": "TiO2", "space_group": "I4_1/amd", "lattice_lengths_A": [3.785, 3.785, 9.516], "face": "(112)", "cells_in_the_ending": 1, "outer_planes_before_relaxing": "O₂, Ti₂ at 1.0 Å, O₂ at 1.9 Å, O₂ at 2.3 Å", "on_the_relaxed_bare_face": "each element's outermost atom lies at a depth of 0.0 Å for O and 1.0 Å for Ti", "hse06_gap_eV": 3.59, "r2scan_rvv10_gap_without_spin_orbit_coupling_eV": 2.48, "spin_orbit_coupling_included": false, "bare_ionisation_energy_eV": 8.76, "bare_electron_affinity_eV": 5.17}, "film": {"formula": "Sr2Ge", "space_group": "Pnma", "lattice_lengths_A": [8.11, 5.14, 9.569], "face": "(001)", "cells_in_the_ending": 1, "outer_planes_before_relaxing": "Sr, SrGe at 0.8 Å, SrGe at 2.5 Å", "on_the_relaxed_bare_face": "each element's outermost atom lies at a depth of 0.0 Å for Sr and 0.8 Å for Ge", "note": "The lattice lengths are the unstrained crystal's, and the bare levels the strained film's.", "hse06_gap_eV": 0.78, "r2scan_rvv10_gap_without_spin_orbit_coupling_eV": 0.64, "spin_orbit_coupling_included": true, "bare_ionisation_energy_eV": 2.76, "bare_electron_affinity_eV": 1.98}, "fit": "2 cells of Sr₂Ge(001) on 3 of TiO₂(112), with [010] along [1-10], in 87.7 Å² and 204 atoms; the film is strained by +4.1% and +1.0% in the plane and −1.6% along its normal", "values": {"valence_offset_eV": 3.37, "conduction_offset_eV": 0.56, "work_of_separation_J_per_m2": 1.07, "shortest_distance_across_A": 2.41, "interface_dipole_eV": -2.63, "alignment": "staggered (type II), with the lower conduction edge in TiO₂ and the higher valence edge in Sr₂Ge"}, "standard_errors": {"valence_offset_eV": 0.2, "conduction_offset_eV": 0.2, "interface_dipole_eV": 0.2}, "definitions": {"valence_offset_eV": "The film's valence edge less the substrate's.", "conduction_offset_eV": "The film's conduction edge less the substrate's.", "work_of_separation_J_per_m2": "The energy to part the interface into two relaxed slabs, with the film still strained.", "shortest_distance_across_A": "The shortest distance between an atom of the substrate and one of the film.", "interface_dipole_eV": "How far joining raises the film's levels against the substrate's, from where a common vacuum level puts them.", "standard_errors": "Rough allowances for tied endings, a field in a slab, charge in r²SCAN's bands or a semimetal's gap on the k-mesh. They aren't statistical, and leave out the method's own error."}, "search": ["the learned potential PET-MAD, with D3's dispersion, relaxed 32 placings, and has a work of separation of 1.20 J/m² for this one", "TiO₂ ends, before relaxing and in one cell of its face, in O₂, Ti₂ at 1.0 Å, O₂ at 1.9 Å, O₂ at 2.3 Å", "Sr₂Ge ends, before relaxing and in one cell of its face, in Sr, SrGe at 0.8 Å, SrGe at 2.5 Å"], "other_endings": [], "bonding": "shortest distance across 2.41 Å (Sr–O, the film's atom first); contacts within 1.17 times their covalent radii and 0.7 Å of both atoms' shortest: Sr–O 11.4 per nm² at 2.41–2.96 Å, Ge–Ti 2.3 per nm² at 2.67–2.68 Å", "structure": {"cell_A": [[5.353, 0.0, 0.0], [0.0, 16.378, 0.0], [0.0, 0.0, 56.0]], "symbols": "O O Ti Ti O O O O Ti Ti O O O O Ti Ti O O O O Ti Ti O O O O Ti Ti O O O O Ti Ti O O O O Ti Ti O O O O Ti Ti O O O O Ti Ti O O O O Ti Ti O O O O Ti Ti O O O O Ti Ti O O O O Ti Ti O O O O Ti Ti O O O O Ti Ti O O O O Ti Ti O O O O Ti Ti O O O O Ti Ti O O O O Ti Ti O O O O Ti Ti O O O O Ti Ti O O O O Ti Ti O O O O Ti Ti O O O O Ti Ti O O Sr Ge Sr Sr Ge Sr Sr Ge Sr Sr Ge Sr Sr Ge Sr Sr Ge Sr Sr Ge Sr Sr Ge Sr Sr Ge Sr Sr Ge Sr Sr Ge Sr Sr Ge Sr Sr Ge Sr Sr Ge Sr Sr Ge Sr Sr Ge Sr Sr Ge Sr Sr Ge Sr Sr Ge Sr Sr Ge Sr", "substrate_atoms": 144, "positions_from_the_learned_potential_A": [[4.09, 4.95, 7.32], [5.28, 2.22, 7.32], [4.23, 1.0, 8.31], [5.14, 3.73, 8.31], [0.07, 5.61, 9.3], [3.95, 2.88, 9.3], [1.33, 3.52, 9.57], [2.68, 0.79, 9.57], [1.42, 5.18, 10.59], [2.59, 2.45, 10.59], [2.69, 4.19, 11.56], [1.33, 1.46, 11.56], [3.99, 2.12, 11.94], [0.02, 4.85, 11.94], [4.01, 3.83, 12.9], [5.35, 1.1, 12.9], [5.35, 2.83, 13.88], [4.01, 0.1, 13.88], [1.34, 0.79, 14.26], [2.68, 3.52, 14.26], [1.34, 2.52, 15.24], [2.68, 5.25, 15.24], [2.68, 1.52, 16.21], [1.34, 4.25, 16.21], [4.01, 4.94, 16.6], [5.35, 2.21, 16.6], [4.01, 1.21, 17.57], [5.35, 3.94, 17.57], [5.35, 0.21, 18.54], [4.01, 2.94, 18.54], [1.34, 3.62, 18.93], [2.68, 0.9, 18.93], [1.34, 5.35, 19.9], [2.68, 2.62, 19.9], [2.63, 4.3, 20.98], [1.39, 1.6, 20.97], [4.07, 2.28, 21.25], [5.29, 4.99, 21.19], [4.14, 3.98, 22.27], [5.34, 1.39, 22.27], [0.17, 3.03, 23.17], [3.87, 0.25, 22.97], [0.94, 0.92, 24.05], [2.93, 3.46, 23.8], [1.66, 2.64, 24.87], [2.41, 5.34, 24.25], [3.13, 1.03, 25.36], [1.19, 4.39, 25.33], [4.09, 10.41, 7.32], [5.28, 7.68, 7.32], [4.23, 6.46, 8.31], [5.14, 9.19, 8.31], [0.07, 11.07, 9.3], [3.95, 8.34, 9.3], [1.33, 8.97, 9.57], [2.68, 6.24, 9.57], [1.42, 10.64, 10.59], [2.59, 7.91, 10.59], [2.69, 9.65, 11.56], [1.33, 6.92, 11.56], [3.99, 7.58, 11.94], [0.02, 10.31, 11.94], [4.01, 9.29, 12.9], [5.35, 6.56, 12.9], [5.35, 8.29, 13.88], [4.01, 5.56, 13.88], [1.34, 6.25, 14.26], [2.68, 8.98, 14.26], [1.34, 7.98, 15.24], [2.68, 10.71, 15.24], [2.68, 6.98, 16.21], [1.34, 9.71, 16.21], [4.01, 10.4, 16.6], [5.35, 7.67, 16.6], [4.01, 6.67, 17.57], [5.35, 9.4, 17.57], [5.35, 5.67, 18.54], [4.01, 8.4, 18.54], [1.34, 9.08, 18.93], [2.68, 6.35, 18.93], [1.34, 10.81, 19.9], [2.68, 8.08, 19.9], [2.62, 9.78, 20.97], [1.15, 7.11, 20.73], [3.73, 7.68, 21.43], [5.29, 10.46, 21.25], [4.02, 9.58, 22.27], [5.2, 6.75, 22.05], [0.14, 8.44, 22.98], [4.05, 5.66, 23.26], [1.32, 6.32, 23.27], [3.07, 9.13, 24.06], [1.58, 8.08, 24.22], [2.33, 10.82, 24.9], [2.51, 6.77, 25.48], [0.86, 9.2, 25.37], [4.09, 15.87, 7.32], [5.28, 13.14, 7.32], [4.23, 11.92, 8.31], [5.14, 14.65, 8.31], [0.07, 0.15, 9.3], [3.95, 13.8, 9.3], [1.33, 14.43, 9.57], [2.68, 11.7, 9.57], [1.42, 16.1, 10.59], [2.59, 13.37, 10.59], [2.69, 15.11, 11.56], [1.33, 12.38, 11.56], [3.99, 13.04, 11.94], [0.02, 15.77, 11.94], [4.01, 14.75, 12.9], [5.35, 12.02, 12.9], [5.35, 13.75, 13.88], [4.01, 11.02, 13.88], [1.34, 11.71, 14.26], [2.68, 14.44, 14.26], [1.34, 13.44, 15.24], [2.68, 16.17, 15.24], [2.68, 12.44, 16.21], [1.34, 15.17, 16.21], [4.01, 15.86, 16.6], [5.35, 13.13, 16.6], [4.01, 12.13, 17.57], [5.35, 14.86, 17.57], [5.35, 11.13, 18.54], [4.01, 13.86, 18.54], [1.34, 14.54, 18.93], [2.68, 11.81, 18.93], [1.34, 16.27, 19.9], [2.68, 13.54, 19.9], [2.86, 15.29, 20.73], [1.38, 12.49, 20.98], [4.08, 13.18, 21.19], [0.27, 15.88, 21.42], [4.17, 14.94, 22.06], [5.23, 12.16, 22.27], [5.32, 13.85, 23.26], [3.84, 11.22, 23.15], [1.07, 11.65, 23.81], [2.7, 14.5, 23.27], [1.6, 13.52, 24.26], [2.43, 16.27, 24.22], [2.81, 12.58, 25.34], [1.5, 14.96, 25.48], [1.99, 16.2, 48.68], [4.67, 14.52, 47.89], [4.66, 3.23, 48.11], [1.99, 13.59, 46.34], [1.99, 2.19, 46.4], [4.67, 0.13, 45.53], [4.67, 4.18, 44.11], [1.99, 14.56, 43.35], [1.99, 1.44, 43.23], [4.67, 15.33, 41.69], [4.67, 2.2, 41.57], [1.98, 12.59, 40.81], [1.99, 0.3, 39.4], [4.67, 14.49, 38.64], [4.67, 3.04, 38.52], [1.99, 13.72, 36.98], [1.99, 2.28, 36.86], [4.67, 0.08, 36.1], [4.67, 4.18, 34.69], [1.99, 14.56, 33.93], [1.99, 1.44, 33.81], [4.67, 15.33, 32.28], [4.67, 2.2, 32.15], [2.03, 12.59, 31.33], [2.01, 0.19, 29.94], [4.82, 14.45, 29.26], [4.56, 2.97, 29.05], [2.23, 13.57, 27.47], [1.9, 2.13, 27.53], [5.07, 0.04, 26.46], [1.99, 8.01, 48.68], [4.67, 6.33, 47.89], [4.66, 11.42, 48.11], [1.99, 5.4, 46.34], [1.99, 10.38, 46.4], [4.67, 8.32, 45.53], [4.67, 12.37, 44.11], [1.99, 6.37, 43.35], [1.99, 9.63, 43.23], [4.67, 7.14, 41.69], [4.67, 10.39, 41.57], [1.98, 4.4, 40.81], [1.99, 8.49, 39.4], [4.67, 6.3, 38.64], [4.67, 11.23, 38.52], [1.99, 5.53, 36.98], [1.99, 10.47, 36.86], [4.67, 8.27, 36.1], [4.67, 12.37, 34.69], [1.99, 6.37, 33.93], [1.99, 9.63, 33.81], [4.67, 7.14, 32.28], [4.67, 10.39, 32.15], [1.96, 4.4, 31.33], [1.98, 8.38, 29.94], [4.51, 6.25, 29.26], [4.78, 11.17, 29.06], [1.76, 5.37, 27.47], [2.08, 10.33, 27.54], [4.28, 8.23, 26.47]], "relaxed_positions_A": [[4.09, 4.95, 7.32], [5.28, 2.22, 7.32], [4.23, 1.0, 8.31], [5.14, 3.73, 8.31], [0.07, 5.61, 9.3], [3.95, 2.88, 9.3], [1.33, 3.52, 9.57], [2.68, 0.79, 9.57], [1.42, 5.18, 10.59], [2.59, 2.45, 10.59], [2.69, 4.19, 11.56], [1.33, 1.46, 11.56], [3.99, 2.12, 11.94], [0.02, 4.85, 11.94], [4.01, 3.83, 12.9], [5.35, 1.1, 12.9], [5.35, 2.83, 13.88], [4.01, 0.1, 13.88], [1.34, 0.79, 14.26], [2.68, 3.52, 14.26], [1.34, 2.52, 15.24], [2.68, 5.25, 15.24], [2.68, 1.52, 16.21], [1.34, 4.25, 16.21], [4.01, 4.94, 16.6], [5.35, 2.21, 16.6], [4.01, 1.21, 17.57], [5.35, 3.94, 17.57], [5.35, 0.21, 18.54], [4.01, 2.94, 18.54], [1.34, 3.62, 18.93], [2.68, 0.9, 18.93], [1.34, 5.35, 19.9], [2.68, 2.62, 19.9], [2.61, 4.3, 20.97], [1.39, 1.6, 20.96], [4.05, 2.27, 21.25], [5.28, 5.02, 21.19], [4.12, 3.99, 22.27], [5.34, 1.42, 22.26], [0.16, 3.05, 23.11], [3.9, 0.25, 23.02], [1.02, 0.99, 24.03], [2.99, 3.47, 23.87], [1.79, 2.6, 25.0], [2.42, 5.34, 24.31], [3.17, 0.99, 25.4], [1.27, 4.36, 25.41], [4.09, 10.41, 7.32], [5.28, 7.68, 7.32], [4.23, 6.46, 8.31], [5.14, 9.19, 8.31], [0.07, 11.07, 9.3], [3.95, 8.34, 9.3], [1.33, 8.97, 9.57], [2.68, 6.24, 9.57], [1.42, 10.64, 10.59], [2.59, 7.91, 10.59], [2.69, 9.65, 11.56], [1.33, 6.92, 11.56], [3.99, 7.58, 11.94], [0.02, 10.31, 11.94], [4.01, 9.29, 12.9], [5.35, 6.56, 12.9], [5.35, 8.29, 13.88], [4.01, 5.56, 13.88], [1.34, 6.25, 14.26], [2.68, 8.98, 14.26], [1.34, 7.98, 15.24], [2.68, 10.71, 15.24], [2.68, 6.98, 16.21], [1.34, 9.71, 16.21], [4.01, 10.4, 16.6], [5.35, 7.67, 16.6], [4.01, 6.67, 17.57], [5.35, 9.4, 17.57], [5.35, 5.67, 18.54], [4.01, 8.4, 18.54], [1.34, 9.08, 18.93], [2.68, 6.35, 18.93], [1.34, 10.81, 19.9], [2.68, 8.08, 19.9], [2.62, 9.78, 20.96], [1.2, 7.1, 20.77], [3.78, 7.71, 21.38], [5.32, 10.46, 21.25], [4.02, 9.61, 22.26], [5.2, 6.76, 22.07], [0.11, 8.44, 23.02], [4.01, 5.68, 23.24], [1.29, 6.3, 23.34], [2.98, 9.2, 24.05], [1.56, 8.08, 24.24], [2.19, 10.79, 25.03], [2.53, 6.8, 25.5], [0.83, 9.17, 25.41], [4.09, 15.87, 7.32], [5.28, 13.14, 7.32], [4.23, 11.92, 8.31], [5.14, 14.65, 8.31], [0.07, 0.15, 9.3], [3.95, 13.8, 9.3], [1.33, 14.43, 9.57], [2.68, 11.7, 9.57], [1.42, 16.1, 10.59], [2.59, 13.37, 10.59], [2.69, 15.11, 11.56], [1.33, 12.38, 11.56], [3.99, 13.04, 11.94], [0.02, 15.77, 11.94], [4.01, 14.75, 12.9], [5.35, 12.02, 12.9], [5.35, 13.75, 13.88], [4.01, 11.02, 13.88], [1.34, 11.71, 14.26], [2.68, 14.44, 14.26], [1.34, 13.44, 15.24], [2.68, 16.17, 15.24], [2.68, 12.44, 16.21], [1.34, 15.17, 16.21], [4.01, 15.86, 16.6], [5.35, 13.13, 16.6], [4.01, 12.13, 17.57], [5.35, 14.86, 17.57], [5.35, 11.13, 18.54], [4.01, 13.86, 18.54], [1.34, 14.54, 18.93], [2.68, 11.81, 18.93], [1.34, 16.27, 19.9], [2.68, 13.54, 19.9], [2.81, 15.29, 20.77], [1.4, 12.48, 20.97], [4.1, 13.21, 21.18], [0.22, 15.9, 21.38], [4.17, 14.94, 22.07], [5.25, 12.18, 22.27], [5.37, 13.88, 23.24], [3.85, 11.25, 23.09], [1.01, 11.66, 23.88], [2.74, 14.48, 23.35], [1.59, 13.52, 24.31], [2.45, 16.26, 24.24], [2.73, 12.54, 25.43], [1.47, 14.99, 25.5], [1.99, 16.21, 48.7], [4.67, 14.54, 47.91], [4.67, 3.24, 48.13], [1.99, 13.6, 46.37], [1.99, 2.21, 46.42], [4.67, 0.15, 45.55], [4.67, 4.19, 44.13], [1.99, 14.58, 43.37], [1.99, 1.45, 43.25], [4.67, 15.34, 41.71], [4.67, 2.21, 41.59], [1.99, 12.6, 40.83], [1.99, 0.32, 39.42], [4.67, 14.5, 38.66], [4.67, 3.05, 38.55], [2.0, 13.73, 37.0], [2.0, 2.29, 36.88], [4.67, 0.1, 36.12], [4.67, 4.19, 34.71], [1.99, 14.58, 33.96], [1.99, 1.45, 33.83], [4.67, 15.34, 32.3], [4.67, 2.21, 32.18], [2.02, 12.6, 31.38], [2.03, 0.24, 30.04], [4.84, 14.5, 29.26], [4.56, 3.05, 29.09], [2.24, 13.64, 27.52], [1.9, 2.21, 27.64], [5.09, 0.08, 26.54], [1.99, 8.02, 48.7], [4.67, 6.35, 47.91], [4.67, 11.43, 48.13], [1.99, 5.42, 46.37], [1.99, 10.39, 46.42], [4.67, 8.34, 45.55], [4.67, 12.38, 44.13], [1.99, 6.39, 43.37], [1.99, 9.64, 43.25], [4.67, 7.15, 41.71], [4.67, 10.4, 41.59], [1.99, 4.41, 40.83], [1.99, 8.5, 39.42], [4.67, 6.31, 38.66], [4.67, 11.24, 38.55], [2.0, 5.54, 37.0], [2.0, 10.48, 36.88], [4.67, 8.29, 36.12], [4.67, 12.38, 34.71], [1.99, 6.39, 33.96], [1.99, 9.64, 33.83], [4.67, 7.15, 32.3], [4.67, 10.4, 32.18], [1.96, 4.41, 31.38], [1.95, 8.42, 30.04], [4.5, 6.31, 29.26], [4.77, 11.24, 29.09], [1.75, 5.45, 27.51], [2.08, 10.4, 27.66], [4.26, 8.28, 26.56]], "largest_force_eV_per_A": 0.029}, "notes_on_the_results": {"warnings": ["The slab of TiO₂ carries a field, by which its levels are put 0.25 eV lower at the interface than in its middle. The values are less sure for that.", "In r²SCAN's narrower gaps the two crystals' bands overlap, so charge that passes between them may make the offsets too small."]}, "run_times": ["structure search with the learned potential PET-MAD and D3 (204 atoms): 401 s on 16 vCPUs (AMD EPYC).", "r²SCAN+rVV10 potentials and edges of a bulk crystal in our DFT code, 2 runs (6 to 12 atoms): 7 s each on 16 vCPUs (AMD EPYC, Intel Xeon).", "HSE06 band edges of a bulk crystal in our DFT code, 2 runs (6 to 12 atoms): 8 to 15 s each on 16 vCPUs (AMD EPYC, Intel Xeon).", "r²SCAN+rVV10 relaxation of a slab in our DFT code, 3 runs (60 to 204 atoms): 132 to 1,872 s each on 16 vCPUs (AMD EPYC, Intel Xeon).", "r²SCAN+rVV10 single point of a slab in our DFT code, 3 runs (60 to 204 atoms): 64 to 585 s each on 16 vCPUs (AMD EPYC, Intel Xeon)."]}